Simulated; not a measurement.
{"formula": "Ca3GdSb3", "space_group": "Cc", "property": "magnetic ground state among collinear orders", "method": {"name": "r²SCAN+rVV10", "program": "dft", "known_error": "On compounds whose moments are Gd's in our tests, it told rightly whether a magnet has a net moment or is an antiferromagnet in 74 of 88, and gave a net moment to 14 of the 68 antiferromagnets. Its competing phases and elements may have used any of our builds. Put on one zero, their energies agreed within 0.13 meV per atom in nine of ten, but about one magnetic run in fifty ended in another state."}, "notes": ["The moments are spins alone, and a site's is that within a sphere whose radius is about 0.4 of its atom's shortest bond.", "The values with spin–orbit coupling rest on a further run, with no atom moved and the spins started along c. All the others leave it out.", "Without spin–orbit coupling, a narrow gap in r²SCAN+rVV10 of a compound of Sb, Te, Hg or Tl can be too wide as well as too narrow.", "With spin–orbit coupling a gap in r²SCAN+rVV10 is usually too narrow, so it needn't be nearer the real one than the gap without."], "caution": "Some of these results are doubtful; see the notes after them.", "structure": {"cell": {"a": 9.401, "b": 13.217, "c": 8.162, "beta": 125.14}, "sites": [["Ca", "4a", 0, 0.0007, 0], ["Ca", "4a", 0.101, 0.2483, 0.2127], ["Ca", "4a", 0.3149, 0.1791, 0.8486], ["Gd", "4a", 0.0691, 0.4267, 0.854], ["Sb", "4a", 0.2431, 0.3794, 0.6043], ["Sb", "4a", 0.3162, 0.0608, 0.4823], ["Sb", "4a", 0.4287, 0.3106, 0.2246]], "relaxed_in": "r²SCAN+rVV10", "starting_structure": "a guess, made by putting other elements into another crystal's structure, and relaxing or resizing it with learned potentials"}, "values": {"magnetic_order": "antiferromagnetic", "kind_of_order_is_decided_in_this_method": true, "net_moment_μB_per_formula_unit": 0.0, "site_moments_μB": {"Gd": [7.07, -7.07]}, "with_spin_orbit": {"sizes_of_spin_moments_μB": {"Gd": 7.05}}, "without_it_on_the_same_k_points": {"sizes_of_spin_moments_μB": {"Gd": 7.07}}, "list_of_orders": [{"order": "the ground state's order (spins opposed in all of the Gd–Gd pairs at 4.52 Å and all at 6.20 Å)", "energy_meV_per_magnetic_atom": -1.4}, {"order": "spins opposed in none of the Gd–Gd pairs at 4.52 Å and all at 6.20 Å", "energy_meV_per_magnetic_atom": -0.9}, {"order": "spins opposed in half of the Gd–Gd pairs at 4.52 Å and all at 6.20 Å", "energy_meV_per_magnetic_atom": -0.9}, {"order": "spins opposed in all of the Gd–Gd pairs at 4.52 Å and half at 6.20 Å", "energy_meV_per_magnetic_atom": -0.7}, {"order": "parallel spins", "energy_meV_per_magnetic_atom": 0}]}, "ground_state": {"method": "r²SCAN+rVV10", "program": "dft", "energy_above_hull_meV_per_atom": 0}, "notes_on_the_results": {"notes": ["By their coarse meshes of k-points, the list's energies can be several meV off.", "Spins are opposed in all of the Gd–Gd pairs at 4.52 Å and in all at 6.20 Å. The spins form alternating (001) layers, 3.3 Å apart.", "This is the lowest state found from nine collinear starts. The list's distances and energies, per Gd, are from rougher runs with fewer k-points, on the structure relaxed from parallel spins. With the full k-points, and relaxed only where that promised a gain, this state lies 1.1 meV per Gd below parallel spins. Relaxing this order promised next to no gain, so its structure is the one to which the parallel start relaxed. The list leaves out further states, from −0.6 up."]}}